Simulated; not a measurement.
{"film": "amorphous Ga–Zn oxide (Ga:Zn = 1:2)", "defect": "one H in an oxygen vacancy", "series": "Single H atoms in oxygen vacancies in amorphous Ga–Zn oxide (Ga:Zn = 1:2), from site to site", "method": "Plane-wave PAW DFT in our DFT code, at the one k-point (¼, ¼, ¼) and at the film's own fixed lattice. r²SCAN found the structures, with the middle of a smooth cutoff at 330 eV in the searches and then at 540 eV. HSE06, DD-PBE0 and HISS are single points at those structures, at 510 eV. DD-PBE0 has 1/ε∞ = 0.302 of exact exchange, by the film's calculated ε∞, and HISS is a double range-separated hybrid. An even number of electrons was relaxed without spin, and then tested for a lower magnetic state in r²SCAN, but in the hybrids only at saddles with a narrow gap. \"HSE06, relaxed\" is no single point, but has each structure converged again in HSE06. At each charge DFT relaxed starting structures about the site, and for a full shell that stayed there a learned potential proposed more. The lowest form at the site was taken, which needn't be the lowest in the cell. Where hops were searched, it then settled, step by step, into any lower minimum that it reaches with its electrons kept, either over less than 0.2 eV or, if that minimum is no hop away, by a way no higher than its lowest hop. Values are for the settled form unless they say otherwise. Only forms with the H on metal were searched, and a hydroxyl beside trapped electrons may lie lower. Further electrons count as the defect's if a metal within 4.2 Å of the H has a good share of them, so their trap may be a new bond beside it. Some starts at −1 moved metals or an O by 1 to 3 Å to make room for one, and how fast such a form arises is unknown. The learned potential followed up only the first round of those starts, and only where that gave a new or lower form. A hop moves an O or H by over 1.5 Å to another site, or changes what an H is bonded to. It keeps any trapped electrons at every minimum and saddle on its way, and in r²SCAN has a barrier back of at least 0.15 eV. Its barrier is r²SCAN's highest saddle over the start, with no zero-point energy or correction for images. Where it has several, those within 0.1 eV of that one were tested too, and some lower ones, as where its prefactor is large. Its rate adds the waiting time over any of them that lengthens the wait by a quarter or more in some method. An untested one may still be the slowest. A rate is along that one way, and counts no time in any minimum but the start. A hop's end may fall further. A single hop may be undone, so these aren't the activation energies of diffusion. Climbing-image nudged elastic bands (NEBs) ran towards the likeliest neighbouring minima. A saddle was sought at each hump, and any that converged was relaxed down both sides, until saddles, or NEBs with no hump, joined the two ends, or a few rounds had run. The lowest hops found are given, with each sort of end in turn. Rates are from harmonic transition-state theory with quantum modes and no thermal expansion, times Skodje and Truhlar's tunnelling factor for a parabolic barrier. A prefactor is one saddle's rate divided by exp(−barrier/kT), so it includes the zero-point energy, which the barrier leaves out. Every method's rate has r²SCAN's prefactor, in which any other mode within 15 cm⁻¹ of zero counts as 15. The modes are the whole cell's, at the lower cutoff. Structures and charges are r²SCAN's. In, Ga and Zn count as bonded to O within 2.65, 2.35 and 2.5 Å, and to H within 2.45, 2.2 and 2.25. A bond to O is broken or made if it passes that by 0.15 Å on both sides. Coordinates are in Å from the O, the vacant site, the H or the middle of two H.", "film's_making": "The film is modelled by 7 cubic, periodic and stoichiometric cells of 156 atoms, with no surface and no hydrogen of their own. A learned potential cooled each from a melt, at 30 K/ps from 1,900 to 700 K, at no pressure. Most compositions were cooled more slowly, but those like this one then tend to crystallise. 1 more of this film's cells was dropped for beginning to crystallise. r²SCAN relaxed the cells to zero pressure, though a cube keeps a shear stress of about 1 GPa, and aged them: it put a vacancy (neutral, and +2) or a proton at each O, or a hydride beside each metal atom, relaxed, undid that and relaxed again, and kept any form that was over 0.04 eV lower with no O–O or metal–metal bond. A wider search can still find lower ones. A sputtered or ALD film isn't made so, and its structure may differ.", "known_errors": "At 34 sites r²SCAN's search was repeated with twice the effort and another seed. Of their 50 lowest barriers, 37 stayed within 0.05 eV. The rest moved by a median of 24%, and three several-fold, mostly as the defect began in another form. At the full cutoff and with opposite finite differences, 12 hops' r²SCAN prefactors moved by 0.08 of a decade (root mean square; 20%), but the harmonic approximation itself wasn't tested. Converged again in cells eight times as large, in r²SCAN at the lower cutoff, 61 barriers moved by 0.10 eV (root mean square; 12% of their mean), and most where the defect rearranges the film widely. Nine more had saddles whose filled level lay over r²SCAN's conduction edge or within 0.3 eV of it, and at least four of those ionised. Even with their electrons kept at the defect, the nine fell by 25% on average (17% in HSE06 at those structures), and two by over 75%. At the same structures, 31 r²SCAN barriers differed in VASP by 0.05 eV (root mean square; 6%). Against the RPA at the same structures, 36 barriers of defects with H were on average 12% lower in r²SCAN, and 7 to 8% in HSE06 and DD-PBE0, while HISS's scattered by 12%. For 24 of bare vacancies, the root mean square difference was 5% in HSE06 and DD-PBE0, 10% in r²SCAN and 14% in HISS.", "lab_check": "We found no measured barrier or rate that is known to be this defect's, so these values are unchecked. Models of films' anneals and transistors' drift that were built on like calculations have missed their tests against measurements.", "cell": {"atoms": "Ga24 Zn48 O84", "side_Å": 12.56, "film's_density_g/cm³": 5.14}, "site": "cell 1, site 117 (Ga2Zn), an O that was chosen at random, apart from its cell's others", "charges": [{"charge": "+1", "start": {"vacant_O_site_in_the_perfect_film": {"its_metals_(and_how_many_O_each_has)": "Ga at 1.85 Å (4 O), Ga at 1.87 Å (5 O), Zn at 2.00 Å (4 O)", "Bader_charge_e": -1.32, "electron's_potential_energy_over_the_mean_at_O_eV": 0.26}, "hydrogen_is": "H on metal", "hydrogen": [{"nearest_O_Å": 2.625, "its_metals": "Ga at 1.61 Å (3 O), Zn at 1.91 Å (3 O)", "Bader_charge_e": -0.41}]}, "search": "53 relaxations at neighbouring places, 34 NEBs and 43 saddles", "hops": [{"hop": "from H on metal to a hydroxyl", "saddles_on_the_way": 4, "H_moves_Å": [2.34], "film's_change": {"furthest_move": "Zn by 2.69 Å", "move_over_0.5_Å": "1 Zn", "bonds_broken": "3 Zn–O", "bonds_made": "3 Zn–O"}, "saddle": {"its_unstable_mode_moves_most": "H", "hydrogen": [{"nearest_O_Å": 1.397, "next_O_Å": 2.71, "between_those_O_Å": 3.77, "nearest_O's_metals": "Ga at 1.85 Å (4 O), Zn at 1.99 Å (5 O), Zn at 2.16 Å (3 O)", "its_metals": "Zn at 1.75 Å (3 O), Ga at 1.84 Å (3 O)", "Bader_charge_e": 0.03}], "atoms_within_3.5_Å_of_the_moving_H_xyz": "H 0.00 0.00 0.00; O -0.14 1.34 0.37; Zn -0.77 0.47 -1.51; Ga -0.29 -1.77 -0.39; O -0.55 -2.27 1.37; Ga 1.42 2.34 0.32; O 2.34 -1.40 1.40; Zn -0.94 2.28 1.93; O 1.82 2.16 -1.52; O -1.83 -2.37 -1.38; O -2.60 0.67 -2.07; Zn -1.92 -1.41 2.41; O -2.19 0.55 2.54; O -0.60 -0.45 -3.31; O 0.88 -3.23 -0.59; Zn 1.00 -1.78 2.80", "imaginary_wavenumber_cm⁻¹": 1224}, "end": {"hydrogen_is": "a hydroxyl", "hydrogen": [{"nearest_O_Å": 0.968, "next_O_Å": 2.56, "between_those_O_Å": 3.44, "nearest_O's_metals": "Ga at 1.91 Å (5 O), Zn at 1.96 Å (5 O)", "Bader_charge_e": 0.59}], "trapped_electrons": {"of_the_highest_filled_level": "Zn with 2 O has 21% (and gains 0.53 e), Ga with 3 O has 18% (and gains 0.64 e)", "closest_of_those_metals": "Zn–Ga at 2.34 Å, against 2.65 in the perfect film"}}, "end_over_the_start_eV": {"r²SCAN": 0.02, "HSE06": -0.01, "DD-PBE0": 0.06, "HISS": 0.26, "HSE06, relaxed": 0.0}, "barrier_eV": {"r²SCAN": 1.07, "HSE06": 1.11, "DD-PBE0": 1.21, "HISS": 1.45, "HSE06, relaxed": 1.12}, "barrier's_range_across_methods": {"eV": 0.39, "percent_of_their_mean": 33}, "zero-point_change_eV": -0.13, "rates": {"100 °C": {"prefactor_THz": 240.0, "log10_of_the_rate_per_second": {"r²SCAN": 0.0, "HSE06": -0.7, "DD-PBE0": -2.0, "HISS": -5.2, "HSE06, relaxed": -0.7}, "range_in_decades": 5.2, "H's_rate_over_D's": 3.7}, "250 °C": {"prefactor_THz": 61.0, "log10_of_the_rate_per_second": {"r²SCAN": 3.5, "HSE06": 3.0, "DD-PBE0": 2.1, "HISS": -0.2, "HSE06, relaxed": 3.0}, "range_in_decades": 3.7, "H's_rate_over_D's": 2.2}, "400 °C": {"prefactor_THz": 35.0, "log10_of_the_rate_per_second": {"r²SCAN": 5.6, "HSE06": 5.2, "DD-PBE0": 4.5, "HISS": 2.7, "HSE06, relaxed": 5.2}, "range_in_decades": 2.9, "H's_rate_over_D's": 1.8}}}, {"hop": "H moves among the metals", "saddles_on_the_way": 2, "H_moves_Å": [3.2], "film's_change": {"furthest_move": "Zn by 2.44 Å", "move_over_0.5_Å": "3 Zn, 5 O and 3 Ga", "bonds_broken": "3 Zn–O", "bonds_made": "1 Ga–O and 2 Zn–O"}, "saddle": {"its_unstable_mode_moves_most": "H", "hydrogen": [{"nearest_O_Å": 2.429, "its_metals": "Zn at 1.50 Å (2 O)", "Bader_charge_e": -0.27}], "atoms_within_3.5_Å_of_the_moving_H_xyz": "H 0.00 0.00 0.00; Zn 0.17 -0.95 1.15; O -2.03 -0.51 -1.24; O 2.55 0.84 -0.20; O 1.29 -0.26 2.64; Ga 2.32 0.95 1.71; Ga 2.82 -0.41 -1.56; O 0.00 -2.63 1.94; Zn -2.09 1.11 -2.32; Zn -1.66 -2.24 -1.92; Zn -0.12 0.98 3.26; O -0.03 -1.91 -2.88", "imaginary_wavenumber_cm⁻¹": 115}, "end": {"hydrogen_is": "H on metal", "hydrogen": [{"nearest_O_Å": 2.63, "its_metals": "Zn at 1.55 Å (2 O)", "Bader_charge_e": -0.38}]}, "end_over_the_start_eV": {"r²SCAN": 0.97, "HSE06": 1.01, "DD-PBE0": 1.05, "HISS": 1.07, "HSE06, relaxed": 1.01}, "barrier_eV": {"r²SCAN": 1.16, "HSE06": 1.23, "DD-PBE0": 1.26, "HISS": 1.25, "HSE06, relaxed": 1.23}, "barrier's_range_across_methods": {"eV": 0.09, "percent_of_their_mean": 8}, "zero-point_change_eV": -0.03, "rates": {"100 °C": {"prefactor_THz": 58.0, "log10_of_the_rate_per_second": {"r²SCAN": -1.9, "HSE06": -2.9, "DD-PBE0": -3.2, "HISS": -3.1, "HSE06, relaxed": -2.9}, "range_in_decades": 1.3, "H's_rate_over_D's": 1.2}, "250 °C": {"prefactor_THz": 59.0, "log10_of_the_rate_per_second": {"r²SCAN": 2.6, "HSE06": 1.9, "DD-PBE0": 1.7, "HISS": 1.8, "HSE06, relaxed": 1.9}, "range_in_decades": 0.9, "H's_rate_over_D's": 1.1}, "400 °C": {"prefactor_THz": 60.0, "log10_of_the_rate_per_second": {"r²SCAN": 5.1, "HSE06": 4.5, "DD-PBE0": 4.4, "HISS": 4.5, "HSE06, relaxed": 4.5}, "range_in_decades": 0.7, "H's_rate_over_D's": 1.1}}}, {"hop": "from H on metal to a hydroxyl", "saddles_on_the_way": 5, "H_moves_Å": [2.5], "film's_change": {"furthest_move": "Zn by 2.35 Å", "move_over_0.5_Å": "1 Zn, 1 Ga and 2 O", "bonds_broken": "1 Ga–O and 2 Zn–O", "bonds_made": "1 Ga–O and 1 Zn–O"}, "saddle": {"its_unstable_mode_moves_most": "H", "hydrogen": [{"nearest_O_Å": 1.609, "its_metals": "Ga at 1.66 Å (3 O), Zn at 1.78 Å (3 O)", "Bader_charge_e": -0.15}], "atoms_within_3.5_Å_of_the_moving_H_xyz": "H 0.00 0.00 0.00; O -1.14 -1.00 -0.53; Ga 1.31 -0.08 1.01; Zn 0.00 1.75 -0.30; O 0.21 0.96 -2.32; Zn -1.69 0.23 -1.95; O 1.78 -1.87 0.48; O 0.45 -0.77 2.51; O -1.78 2.05 -1.04; O 0.62 2.67 1.30; Zn -2.64 -1.46 0.58; Zn -0.57 -2.36 -1.92; Ga 1.45 -0.31 -2.84; O 3.03 0.24 1.64; Ga 0.97 -2.73 1.90; O 2.92 0.32 -1.90", "imaginary_wavenumber_cm⁻¹": 596}, "end": {"hydrogen_is": "a hydroxyl", "hydrogen": [{"nearest_O_Å": 0.965, "next_O_Å": 2.17, "between_those_O_Å": 3.11, "nearest_O's_metals": "Zn at 1.94 Å (4 O), Zn at 1.96 Å (5 O)", "Bader_charge_e": 0.57}], "trapped_electrons": {"of_the_highest_filled_level": "Ga with 3 O has 21% (and gains 0.77 e), Zn with 2 O has 17% (and gains 0.39 e)", "closest_of_those_metals": "Ga–Zn at 2.39 Å, against 2.65 in the perfect film"}}, "end_over_the_start_eV": {"r²SCAN": -0.17, "HSE06": -0.25, "DD-PBE0": -0.19, "HISS": -0.07, "HSE06, relaxed": -0.25}, "barrier_eV": {"r²SCAN": 1.2, "HSE06": 1.23, "DD-PBE0": 1.31, "HISS": 1.46, "HSE06, relaxed": 1.24}, "barrier's_range_across_methods": {"eV": 0.26, "percent_of_their_mean": 20}, "zero-point_change_eV": -0.07, "rates": {"100 °C": {"prefactor_THz": 24.0, "log10_of_the_rate_per_second": {"r²SCAN": -2.8, "HSE06": -3.3, "DD-PBE0": -4.3, "HISS": -6.4, "HSE06, relaxed": -3.4}, "range_in_decades": 3.6, "H's_rate_over_D's": 1.8}, "250 °C": {"prefactor_THz": 14.0, "log10_of_the_rate_per_second": {"r²SCAN": 1.6, "HSE06": 1.3, "DD-PBE0": 0.6, "HISS": -0.9, "HSE06, relaxed": 1.2}, "range_in_decades": 2.5, "H's_rate_over_D's": 1.5}, "400 °C": {"prefactor_THz": 12.0, "log10_of_the_rate_per_second": {"r²SCAN": 4.1, "HSE06": 3.8, "DD-PBE0": 3.3, "HISS": 2.1, "HSE06, relaxed": 3.8}, "range_in_decades": 2.0, "H's_rate_over_D's": 1.4}}}]}], "note_on_the_runs": "A run of rough relaxations has up to four, with the time of all and the steps of the longest.", "run_times": ["rough r²SCAN relaxations of a search, in our DFT code, 18 runs (156 atoms): 500 to 1,791 s each on 4 vCPUs (AMD EPYC, Intel Xeon).", "rough r²SCAN bands, with their saddles and descents, in our DFT code, 34 runs (156 atoms): 161 to 7,805 s each on 4 vCPUs (AMD EPYC, Intel Xeon).", "r²SCAN saddle search and single point, in our DFT code, 3 runs (156 atoms): 314 to 457 s each on 8 vCPUs (AMD EPYC 9755).", "single points in HSE06, DD-PBE0, HISS, with the search for lower states, in our DFT code, 6 runs (156 atoms): 36 to 86 s each on one H100.", "HSE06 saddle search and single point, in our DFT code, 3 runs (156 atoms): 22 to 27 s each on one H100.", "r²SCAN relaxation and single point, in our DFT code, 3 runs (156 atoms): 259 to 311 s each on 8 vCPUs (AMD EPYC 9755).", "HSE06 relaxation and single point, in our DFT code, 3 runs (156 atoms): 28 to 31 s each on one H100.", "the whole cell's rough r²SCAN force constants, by finite differences, in our DFT code, 4 runs (156 atoms): 147 to 217 s each on one H100."]}